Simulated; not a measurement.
{"formula": "K5GaSn2", "space_group": "P2_1/m", "property": "band gap", "method": {"name": "HSE06, without phonons or spin–orbit coupling, but for the values that name the coupling", "program": "dft", "known_error": "In our tests on 27 semiconductors to which it gave under 1 eV, HSE06 missed the measured gap by 0.2 eV on average."}, "notes": ["The change that spin–orbit coupling makes to the gap is from HSE06 made self-consistent with it.", "In our tests on 16 gaps under 4 eV, HSE06 with the coupling was 0.2 eV narrower than measured on average, and it can be 1 eV narrower in an ionic crystal.", "Coordinates of k are in the reciprocal axes of the conventional cell."], "structure": {"cell": {"a": 6.403, "b": 10.92, "c": 9.879, "beta": 100.8}, "sites": [["K", "2e", 0.049, 0.25, 0.4939], ["K", "4f", 0.1919, 0.5818, 0.8945], ["K", "4f", 0.4024, 0.5781, 0.3064], ["Ga", "2e", 0.3081, 0.25, 0.1041], ["Sn", "2e", 0.1236, 0.25, 0.8533], ["Sn", "2e", 0.5111, 0.25, 0.3507]], "relaxed_in": "r²SCAN", "starting_structure": "a guess, made by putting other elements into another crystal's structure, and relaxing or resizing it with learned potentials"}, "values": {"band_gap_eV": 0.47, "gap_type": "indirect", "valence_top_at": "zone-boundary point k = (0, 0, 0.5)", "conduction_bottom_at": "Γ", "least_direct_gap_eV": 0.68, "least_direct_gap_at": "Γ", "band_gap_with_spin_orbit_eV": 0.41, "least_direct_gap_with_spin_orbit_eV": 0.6}, "ground_state": {"method": "r²SCAN", "program": "dft", "energy_above_hull_meV_per_atom": 0, "band_gap_eV": 0.47, "band_gap_with_spin_orbit_eV": 0.42, "magnetic_order": "none"}, "run_times": {"this_property": ["HSE06 single point with band energies (16 atoms, 20 k-points, bands at 8 k-points): 42 s on 32 vCPUs (Intel Xeon).", "HSE06 single point with band energies (16 atoms, 6 k-points, bands at 1 k-point): 18 s on 16 vCPUs (Intel Xeon).", "HSE06+SOC single point with band energies (16 atoms, 6 k-points, bands at 1 k-point): 62 s on 32 vCPUs (Intel Xeon).", "Together these used 60 vCPU-minutes."]}}